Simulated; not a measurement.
{"title": "Diffusion of Ir through Ta₂N, as an interstitial", "series": ["Guests in Ta₂N, between the sites", "Ir in conducting nitrides, between the sites"], "method": "Plane-wave PAW DFT in our DFT code, in a neutral periodic cell of the ideal crystal, of fixed size, at 0 K, with no zero-point energy or spin–orbit coupling. The learned potential PET-OMat-S 1.0 proposed starting structures, and gives none of the values. r²SCAN relaxed them with quicker settings: a 2×2×2 k-mesh, a smearing of 0.2 eV, coarser grids, larger cores for a host's late metals, and plane waves that fade out around 390 eV. r²SCAN's energies are single points at those structures, on a 6×6×6 mesh (interpolated from a coarser one) with that cutoff at 570 eV and a search for lower electronic and magnetic states, and are extrapolated from a smearing of 0.1 eV to none. PBEsol, RPBE and optB86b-vdW gave single points on the coarse mesh, with spin only where r²SCAN has moments and with those structures stretched to each one's own lattice, and take r²SCAN's correction for the mesh. Tantalum has 13 valence electrons.", "search": "The potential found 19 forms and tried 87 paths between them. r²SCAN then made 27 relaxations, screened the saddles that could matter by single points, and made 18 climbing-image elastic bands, from bent starts. No saddle's vibrations were calculated. The search lets the guest push out a host atom that stays near, but adds no other defect to the ideal crystal. This is diffusion through the perfect lattice, while in a real film grain boundaries are often much faster.", "definitions": "The migration barrier is the highest saddle of the lowest path found on which the guest can travel without end, over the defect's lowest form. The highest saddle over the guest's own element is the solution energy plus the barrier. The guest comes from face-centred cubic Ir. A relaxation volume is by how much the defect would swell the crystal at a fixed shape (which the bulk modulus also assumes), and directions are on the conventional cell's three axes.", "known_errors": "Interstitials' barriers in compounds haven't been checked against measurements. In tests, a final mesh 1.6 times as dense moved 9 barriers by 0.01 eV on average (0.4% of their size, and 0.03 eV at most), and 21 vacancies' formation energies by 0.03 eV on average (1.4% of their size, and 0.13 eV at most). Cells of twice the size moved 14 barriers by 0.09 eV on average (3.0% of their size, and 0.39 eV at most), and 12 vacancies' formation energies by 0.07 eV on average (2.3% of their size, and 0.29 eV at most). VASP in our DFT code's place moved 7 barriers by 0.01 eV on average (0.3% of their size, and 0.02 eV at most), and 4 vacancies' formation energies by 0.01 eV on average (0.3% of their size, and 0.02 eV at most). The search can miss a lower path or form. Of 53 routes that a test searched again, twice as hard and with other potentials, 4 ended with a saddle or a resting form over 0.1 eV lower, and 2 with one that much higher, by up to 23% of the barrier. ", "doubts": ["Some of these results are doubtful; see the notes after them."], "host": {"name": "Ta₂N", "structure": "ε-Fe₂N type, a hexagonal metal with half its octahedral holes filled", "space_group": "P-31m (162)", "r²SCAN lattice constants, Å": [5.29, 5.29, 4.931], "r²SCAN bulk modulus, GPa": 298, "supercell": "108 sites, at least 11.67 Å from their images", "formation energy, eV per atom": {"r²SCAN": -1.03, "PBEsol": -1.06, "RPBE": -0.78, "optB86b-vdW": -1.03}, "r²SCAN mean Bader charges, e": {"Ta": 0.93, "N": -1.85}, "r²SCAN chemical potentials, in eV from the pure elements'": {"Ta-rich": {"Ta": 0.0, "N": -3.09}, "N-rich": {"Ta": -1.54, "N": 0.0}}}, "values": {"migration barrier, eV": {"r²SCAN": 1.2, "PBEsol": 1.03, "RPBE": 1.1, "optB86b-vdW": 1.06}, "solution energy, eV": {"r²SCAN": 6.46, "PBEsol": 6.68, "RPBE": 6.28, "optB86b-vdW": 6.32}, "highest saddle over the guest's own element, eV": {"r²SCAN": 7.66, "PBEsol": 7.71, "RPBE": 7.37, "optB86b-vdW": 7.39}, "directions": "That barrier is for travel within the (0 0 1) plane or any equivalent.", "migration barrier in all three dimensions, eV": {"r²SCAN": 1.98, "PBEsol": 2.03, "RPBE": 1.73, "optB86b-vdW": 1.99}, "agreement": "r²SCAN, PBEsol, RPBE and optB86b-vdW put the migration barrier from 1.03 to 1.20 eV, a spread of 14% of r²SCAN's value."}, "rates": {"about": "Each is log₁₀ of a rate in s⁻¹, as ν exp(−E/kT) with that functional's energy. ν is 2.7 THz, the frequency in a sine-shaped well of the limiting hop's r²SCAN height, length and mass. That leaves out the entropy and the number of equivalent hops, which can add two or more decades, and an error of 0.1 eV is 0.75 decades at 400 °C.", "one interstitial's passages over the highest saddle": {"100 °C": {"r²SCAN": -3.8, "PBEsol": -1.5, "RPBE": -2.4, "optB86b-vdW": -1.9}, "400 °C": {"r²SCAN": 3.4, "PBEsol": 4.7, "RPBE": 4.2, "optB86b-vdW": 4.5}, "800 °C": {"r²SCAN": 6.8, "PBEsol": 7.6, "RPBE": 7.3, "optB86b-vdW": 7.4}}}, "the lowest form, in r²SCAN": {"form": "The guest lies off the sites, 2.16 Å from the nearest.", "guest's nearest atoms' distances, Å": {"Ta": [2.42, 2.42, 2.42, 2.42, 2.42, 2.42], "N": [2.64, 2.64, 3.06, 3.06, 3.06, 3.06, 3.07, 3.07]}, "guest's Bader charge, e": -1.42, "guest's Bader volume, Å³": 17.3, "guest's moment, μB": 0.0, "relaxation volume, Å³": 18.9, "atoms around the guest (x y z from it, Å)": "Ta 0.97 1.68 1.45; Ta -1.94 0.00 1.45; Ta 0.97 -1.68 1.45; Ta 1.94 0.00 -1.45; Ta -0.97 1.68 -1.45; Ta -0.97 -1.68 -1.45; N 0.00 0.00 2.64; N 0.00 0.00 -2.64; N 0.00 3.06 0.00; N -2.65 1.53 0.00; N 2.65 1.53 0.00; N -2.65 -1.53 0.00; N 2.65 -1.53 0.00; N 0.00 -3.07 0.00"}, "the highest saddle, in r²SCAN": {"on a hop in which": "the guest moves 1.72 Å", "guest's nearest atoms' distances, Å": {"Ta": [2.26, 2.26, 2.65, 2.65, 2.66, 2.66], "N": [2.77, 2.77]}, "guest's Bader charge, e": -1.45, "guest's Bader volume, Å³": 18.5, "guest's moment, μB": 0.0, "relaxation volume, Å³": 18.9, "atoms around the guest (x y z from it, Å)": "Ta -0.71 1.23 -1.75; Ta 0.72 -1.25 1.74; Ta 0.38 2.32 1.24; Ta -2.20 0.83 1.24; Ta 2.19 -0.83 -1.26; Ta -0.38 -2.31 -1.26; N -1.39 2.40 -0.02; N 1.39 -2.40 -0.01; N 1.34 0.72 2.56; N -1.30 -0.80 2.56; N 1.30 0.80 -2.58; N -1.34 -0.73 -2.58; Ta 3.01 0.72 1.23; Ta -2.13 -2.25 1.23; Ta 2.13 2.25 -1.25; Ta -3.01 -0.73 -1.25"}, "path": {"about": "Energies here are r²SCAN's with the quicker settings, over form A, which is the lowest with the final ones. These hops can be repeated without end, and each round advances the guest by 2.65 Å along [1 1 0] on average.", "forms": {"A": {"energy, eV": 0.0, "form": "The guest lies off the sites, 2.16 Å from the nearest."}, "B": {"energy, eV": 0.3, "form": "The guest lies off the sites, 1.54 Å from the nearest. Empty or shared site: Ta (1.5 Å from the guest). An atom of Ta (2.3 Å from the guest) lies off the sites, 2.11 Å from an atom of N."}}, "hops": [{"from": "B", "to": "B", "in which": "the guest moves 1.72 Å", "top, eV": 1.17}, {"from": "B", "to": "B", "in which": "the guest moves 1.16 Å", "top, eV": 0.59}]}, "notes_on_the_results": {"doubts": ["With the quicker settings r²SCAN also found a structure 1.06 eV under the lowest interstitial, in which the defect has come apart or disordered the host. It isn't counted."]}, "run_times": ["r²SCAN relaxation of the perfect supercell, in our DFT code (108 atoms): 62 s on 16 vCPUs (AMD EPYC).", "r²SCAN single points at the full cutoff, on the fine mesh with a search for lower electronic states, and on the coarse mesh, in our DFT code (108 atoms): 744 s on 32 vCPUs (Intel Xeon).", "single points in PBEsol, RPBE, optB86b-vdW, in our DFT code (108 atoms): 561 s on 8 vCPUs (Intel Xeon).", "relaxations of a reference crystal or molecule in each functional, in our DFT code, 8 runs (1 to 9 atoms): 7 to 70 s each on 8 vCPUs (AMD EPYC).", "a search for forms and paths with the learned potential PET-OMat-S 1.0, which only proposes structures (109 atoms): 1,670 s on 8 vCPUs (AMD EPYC).", "a stretch of the search for the lowest path, which is many r²SCAN relaxations and elastic bands, in our DFT code (109 atoms): 540 s on one H100.", "r²SCAN single points at the full cutoff, on the fine mesh with a search for lower electronic states, and on the coarse mesh, in our DFT code, 3 runs (109 atoms): 40 to 52 s each on one H100.", "single points in PBEsol, RPBE, optB86b-vdW, in our DFT code (109 atoms): 21 s on one H100."]}